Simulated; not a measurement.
{"series": "Diffusion of Ir along grain boundaries of Ru (hcp)", "what_changes": "the boundary", "about": "These values are gathered from the members' own records, and the series may have further members that aren't given here. A pair of members is compared in the methods that have both. The methods disagree on it if two put it in opposite orders, each by more than any stated margin, and it's otherwise too close to tell if one is within that margin. Signs are counted likewise. A percentage is null where the mean size is within the margin. Agreement between methods doesn't show that they're right.", "quantities": [{"quantity": "activation energy in the easiest direction, in eV", "methods_and_checks": ["r²SCAN forms and saddles in the DFT code, from a learned potential's search, with the other methods as single points on those structures, scaled to their own lattices. They're at 0 K, with one defect in a small periodic cell. Each activation energy counts from the lowest state in its own cell, so a boundary that binds the mover can have a higher one than the crystal and still carry more. H, B, C, N and O were made to travel only as interstitials. This sort missed its lab check, of activation energies in metals. Differences between guests in one metal were off by 0.41 eV, or 148% of their measured size. Differences between metals' self-diffusion were off by 0.50 eV, or 54% of their measured size. Most guests' measurements are of the triple product, which includes segregation, and were compared with the route's top over the guest in the perfect crystal. The median of three of our higher-energy boundaries stood for a polycrystal. Each was taken in its easiest direction, though a real polycrystal needs the harder ones too."], "members": [{"member": "(10-11)[1-210] symmetric tilt boundary", "r²SCAN": 3.85, "PBEsol": 4.08, "RPBE": 3.59}, {"member": "(11-22)[1-100] symmetric tilt boundary", "r²SCAN": 3.52, "PBEsol": 3.74, "RPBE": 3.27}, {"member": "(10-12)[1-210] symmetric tilt boundary", "r²SCAN": 3.81, "PBEsol": 4.02, "RPBE": 3.55}, {"member": "(11-21)[1-100] symmetric tilt boundary", "r²SCAN": 3.32, "PBEsol": 3.58, "RPBE": 3.12}, {"member": "Σ7 (21-30)[0001] symmetric tilt boundary", "note": "For Ir as an interstitial, or on a site beside an interstitial Ru atom, at the boundary: in this narrow cell it can travel through its periodic image, by a closed row of displaced atoms or by leaving a part of itself behind, which is no lone defect's route. Such forms, and the hops whose proposed paths do so, were set aside. For Ir as an interstitial, or on a site beside an interstitial Ru atom, at the boundary: its highest hop along [0001] moves 3 atoms at once, by 6.5 Å in all, in a cell only 8.3 Å wide, so its barrier may depend on that width.", "r²SCAN": 2.38, "PBEsol": 2.58, "RPBE": 2.23}], "agreement": {"margin": 0.05, "all methods": {"on_each_member's_sign": {"agree": 5, "disagree": 0}, "on_each_pair's_order": {"agree": 9, "disagree": 0, "too_close_to_tell": 1}}, "PBEsol against r²SCAN": {"on_each_member's_sign": {"agree": 5, "disagree": 0}, "on_each_pair's_order": {"agree": 9, "disagree": 0, "too_close_to_tell": 1}, "mean_difference": 0.224, "mean_absolute_difference_as_percent_of_the_mean_size": 6.6, "mean_absolute_difference_in_changes_between_members_as_percent_of_their_mean_size": 4.1}, "RPBE against r²SCAN": {"on_each_member's_sign": {"agree": 5, "disagree": 0}, "on_each_pair's_order": {"agree": 9, "disagree": 0, "too_close_to_tell": 1}, "mean_difference": -0.224, "mean_absolute_difference_as_percent_of_the_mean_size": 6.6, "mean_absolute_difference_in_changes_between_members_as_percent_of_their_mean_size": 8.2}}}, {"quantity": "segregation energy of the lowest state, in eV (negative where it's bound)", "methods_and_checks": ["r²SCAN forms and saddles in the DFT code, from a learned potential's search, with the other methods as single points on those structures, scaled to their own lattices. They're at 0 K, with one defect in a small periodic cell. Each activation energy counts from the lowest state in its own cell, so a boundary that binds the mover can have a higher one than the crystal and still carry more. H, B, C, N and O were made to travel only as interstitials. This sort missed its lab check, of activation energies in metals. Differences between guests in one metal were off by 0.41 eV, or 148% of their measured size. Differences between metals' self-diffusion were off by 0.50 eV, or 54% of their measured size. Most guests' measurements are of the triple product, which includes segregation, and were compared with the route's top over the guest in the perfect crystal. The median of three of our higher-energy boundaries stood for a polycrystal. Each was taken in its easiest direction, though a real polycrystal needs the harder ones too."], "members": [{"member": "(10-11)[1-210] symmetric tilt boundary", "r²SCAN": 0.0, "PBEsol": -0.01, "RPBE": -0.01}, {"member": "(11-22)[1-100] symmetric tilt boundary", "r²SCAN": -0.03, "PBEsol": -0.02, "RPBE": -0.02}, {"member": "(10-12)[1-210] symmetric tilt boundary", "r²SCAN": 0.03, "PBEsol": 0.03, "RPBE": 0.03}, {"member": "(11-21)[1-100] symmetric tilt boundary", "r²SCAN": 0.0, "PBEsol": 0.0, "RPBE": 0.0}, {"member": "Σ7 (21-30)[0001] symmetric tilt boundary", "note": "For Ir as an interstitial, or on a site beside an interstitial Ru atom, at the boundary: in this narrow cell it can travel through its periodic image, by a closed row of displaced atoms or by leaving a part of itself behind, which is no lone defect's route. Such forms, and the hops whose proposed paths do so, were set aside. For Ir as an interstitial, or on a site beside an interstitial Ru atom, at the boundary: its highest hop along [0001] moves 3 atoms at once, by 6.5 Å in all, in a cell only 8.3 Å wide, so its barrier may depend on that width.", "r²SCAN": -0.01, "PBEsol": -0.01, "RPBE": -0.01}], "agreement": {"margin": 0.05, "all methods": {"on_each_member's_sign": {"agree": 0, "disagree": 0, "too_close_to_tell": 5}, "on_each_pair's_order": {"agree": 0, "disagree": 0, "too_close_to_tell": 10}}, "PBEsol against r²SCAN": {"on_each_member's_sign": {"agree": 0, "disagree": 0, "too_close_to_tell": 5}, "on_each_pair's_order": {"agree": 0, "disagree": 0, "too_close_to_tell": 10}, "mean_difference": 0.0, "mean_absolute_difference_as_percent_of_the_mean_size": null, "mean_absolute_difference_in_changes_between_members_as_percent_of_their_mean_size": null}, "RPBE against r²SCAN": {"on_each_member's_sign": {"agree": 0, "disagree": 0, "too_close_to_tell": 5}, "on_each_pair's_order": {"agree": 0, "disagree": 0, "too_close_to_tell": 10}, "mean_difference": 0.0, "mean_absolute_difference_as_percent_of_the_mean_size": null, "mean_absolute_difference_in_changes_between_members_as_percent_of_their_mean_size": null}}}, {"quantity": "activation energy in the easiest direction less the perfect crystal's, in eV", "methods_and_checks": ["r²SCAN forms and saddles in the DFT code, from a learned potential's search, with the other methods as single points on those structures, scaled to their own lattices. They're at 0 K, with one defect in a small periodic cell. Each activation energy counts from the lowest state in its own cell, so a boundary that binds the mover can have a higher one than the crystal and still carry more. H, B, C, N and O were made to travel only as interstitials. This sort missed its lab check, of activation energies in metals. Differences between guests in one metal were off by 0.41 eV, or 148% of their measured size. Differences between metals' self-diffusion were off by 0.50 eV, or 54% of their measured size. Most guests' measurements are of the triple product, which includes segregation, and were compared with the route's top over the guest in the perfect crystal. The median of three of our higher-energy boundaries stood for a polycrystal. Each was taken in its easiest direction, though a real polycrystal needs the harder ones too."], "members": [{"member": "(10-11)[1-210] symmetric tilt boundary", "r²SCAN": -1.54, "PBEsol": -1.62, "RPBE": -1.43}, {"member": "(11-22)[1-100] symmetric tilt boundary", "r²SCAN": -1.87, "PBEsol": -1.96, "RPBE": -1.75}, {"member": "(10-12)[1-210] symmetric tilt boundary", "r²SCAN": -1.59, "PBEsol": -1.68, "RPBE": -1.47}, {"member": "(11-21)[1-100] symmetric tilt boundary", "r²SCAN": -2.07, "PBEsol": -2.12, "RPBE": -1.9}, {"member": "Σ7 (21-30)[0001] symmetric tilt boundary", "note": "For Ir as an interstitial, or on a site beside an interstitial Ru atom, at the boundary: in this narrow cell it can travel through its periodic image, by a closed row of displaced atoms or by leaving a part of itself behind, which is no lone defect's route. Such forms, and the hops whose proposed paths do so, were set aside. For Ir as an interstitial, or on a site beside an interstitial Ru atom, at the boundary: its highest hop along [0001] moves 3 atoms at once, by 6.5 Å in all, in a cell only 8.3 Å wide, so its barrier may depend on that width.", "r²SCAN": -3.01, "PBEsol": -3.12, "RPBE": -2.79}], "agreement": {"margin": 0.05, "all methods": {"on_each_member's_sign": {"agree": 5, "disagree": 0}, "on_each_pair's_order": {"agree": 9, "disagree": 0, "too_close_to_tell": 1}}, "PBEsol against r²SCAN": {"on_each_member's_sign": {"agree": 5, "disagree": 0}, "on_each_pair's_order": {"agree": 9, "disagree": 0, "too_close_to_tell": 1}, "mean_difference": -0.084, "mean_absolute_difference_as_percent_of_the_mean_size": 4.2, "mean_absolute_difference_in_changes_between_members_as_percent_of_their_mean_size": 3.8}, "RPBE against r²SCAN": {"on_each_member's_sign": {"agree": 5, "disagree": 0}, "on_each_pair's_order": {"agree": 9, "disagree": 0, "too_close_to_tell": 1}, "mean_difference": 0.148, "mean_absolute_difference_as_percent_of_the_mean_size": 7.3, "mean_absolute_difference_in_changes_between_members_as_percent_of_their_mean_size": 7.9}}}, {"quantity": "activation energy of that mover's dilute flux in the easiest direction less the perfect crystal's, in eV (with the segregation energy counted)", "methods_and_checks": ["r²SCAN forms and saddles in the DFT code, from a learned potential's search, with the other methods as single points on those structures, scaled to their own lattices. They're at 0 K, with one defect in a small periodic cell. Each activation energy counts from the lowest state in its own cell, so a boundary that binds the mover can have a higher one than the crystal and still carry more. H, B, C, N and O were made to travel only as interstitials. This sort missed its lab check, of activation energies in metals. Differences between guests in one metal were off by 0.41 eV, or 148% of their measured size. Differences between metals' self-diffusion were off by 0.50 eV, or 54% of their measured size. Most guests' measurements are of the triple product, which includes segregation, and were compared with the route's top over the guest in the perfect crystal. The median of three of our higher-energy boundaries stood for a polycrystal. Each was taken in its easiest direction, though a real polycrystal needs the harder ones too."], "members": [{"member": "(10-11)[1-210] symmetric tilt boundary", "r²SCAN": -1.54, "PBEsol": -1.63, "RPBE": -1.44}, {"member": "(11-22)[1-100] symmetric tilt boundary", "r²SCAN": -1.9, "PBEsol": -1.98, "RPBE": -1.77}, {"member": "(10-12)[1-210] symmetric tilt boundary", "r²SCAN": -1.55, "PBEsol": -1.65, "RPBE": -1.44}, {"member": "(11-21)[1-100] symmetric tilt boundary", "r²SCAN": -2.07, "PBEsol": -2.12, "RPBE": -1.9}, {"member": "Σ7 (21-30)[0001] symmetric tilt boundary", "note": "For Ir as an interstitial, or on a site beside an interstitial Ru atom, at the boundary: in this narrow cell it can travel through its periodic image, by a closed row of displaced atoms or by leaving a part of itself behind, which is no lone defect's route. Such forms, and the hops whose proposed paths do so, were set aside. For Ir as an interstitial, or on a site beside an interstitial Ru atom, at the boundary: its highest hop along [0001] moves 3 atoms at once, by 6.5 Å in all, in a cell only 8.3 Å wide, so its barrier may depend on that width.", "r²SCAN": -3.02, "PBEsol": -3.13, "RPBE": -2.8}], "agreement": {"margin": 0.05, "all methods": {"on_each_member's_sign": {"agree": 5, "disagree": 0}, "on_each_pair's_order": {"agree": 9, "disagree": 0, "too_close_to_tell": 1}}, "PBEsol against r²SCAN": {"on_each_member's_sign": {"agree": 5, "disagree": 0}, "on_each_pair's_order": {"agree": 9, "disagree": 0, "too_close_to_tell": 1}, "mean_difference": -0.086, "mean_absolute_difference_as_percent_of_the_mean_size": 4.3, "mean_absolute_difference_in_changes_between_members_as_percent_of_their_mean_size": 4.0}, "RPBE against r²SCAN": {"on_each_member's_sign": {"agree": 5, "disagree": 0}, "on_each_pair's_order": {"agree": 9, "disagree": 0, "too_close_to_tell": 1}, "mean_difference": 0.146, "mean_absolute_difference_as_percent_of_the_mean_size": 7.2, "mean_absolute_difference_in_changes_between_members_as_percent_of_their_mean_size": 8.6}}}]}